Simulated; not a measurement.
{"material": "P-4m2 InGaP₂(112) [zincblende (110)] on Pnnm PtO₂(100)", "family": "junctions of semiconductors and insulators", "design": {"substrate": "PtO2", "film": "InGaP2", "fit": 1}, "method": "One abrupt interface between two stoichiometric slabs in vacuum, at 0 K, with the film strained to the substrate. Indices are on the axes of each space group's standard setting. Each crystal was relaxed beforehand in r²SCAN+rVV10 in VASP. The learned potential PET-MAD ranked its faces and endings, and with D3 chose the arrangement, and but for magnetic metals and some other magnets set the film's thinning and inner displacements and each slab's far face, which DFT holds as they are. r²SCAN+rVV10 in our DFT code (PAW, 480 eV, dipole correction) relaxed up to 6 Å on each side of the interface, and the same atoms of each slab alone, for up to three pairs of endings. The values are those of the pair with the highest work of separation less the cost of its two cuts, which is the potential's less what the bare slabs gain in DFT. Band edges are those of the unstrained bulk crystals in HSE06, plus any spin–orbit shift from r²SCAN in VASP, lined up by the atoms' potentials in each slab's middle, and followed to the interface along any field there.", "check_against_measurements": {"summary": "The valence offsets were compared with published measurements on 103 pairs, whatever face was measured, and the conduction offsets on 40, many of them derived from measured gaps. They were 0.91 and 0.93 eV off (root mean square). Half of the valence offsets were within 0.38 eV, but 19 missed by over 1 eV, and the worst by 3.9 eV. Sorted afterwards, those with a face that is said to be made neutral by a partly filled plane, or with a warning of a field, did no better than predicting no change, and those with a gap of over 6 eV were about 1.2 eV off. The work and the dipole are unchecked. About a fifth of the library was added after this comparison: most of its magnets, ordered alloys and semimetals, every crystal of over 24 atoms, and those with Pr, Nd or a noble gas.", "properties": {"valence offset": {"bar": "missed, with a mean error in a change of 0.92 eV, against a bar of 0.35 and 1.76 for predicting no change", "least_change_taken_as_resolved": "0.95 eV"}, "conduction offset": {"bar": "missed, with a mean error in a change of 0.70 eV, against a bar of 0.35 and 1.42 for predicting no change", "least_change_taken_as_resolved": "0.95 eV"}}}, "warnings": ["InGaP₂ is a small ordered cell, which stands for a crystal whose mixed atoms are usually disordered. Its gap and band edges may differ from a random one's by a few tenths of an eV.", "Nothing tests how far the two crystals would react in time, or whether this interface could be grown. Other faces, endings or oxygen contents can give very different values."], "caution": "Some of these results are doubtful; see the notes after them.", "substrate": {"formula": "PtO2", "space_group": "Pnnm", "lattice_lengths_A": [4.501, 4.525, 3.154], "face": "(100)", "cells_in_the_ending": 1, "outer_planes_before_relaxing": "O, Pt at 0.6 Å, O at 1.3 Å, O at 2.3 Å", "on_the_relaxed_bare_face": "each element's outermost atom lies at a depth of 0.0 Å for O and 0.9 Å for Pt", "hse06_gap_eV": 2.11, "r2scan_rvv10_gap_without_spin_orbit_coupling_eV": 0.87, "spin_orbit_coupling_included": true, "bare_ionisation_energy_eV": 8.12, "bare_electron_affinity_eV": 6.01}, "film": {"formula": "InGaP2", "space_group": "P-4m2", "lattice_lengths_A": [3.985, 3.985, 5.709], "face": "(112)", "cells_in_the_ending": 1, "outer_planes_before_relaxing": "InGaP₂, InGaP₂ at 2.1 Å", "on_the_relaxed_bare_face": "each element's outermost atom lies at a depth of 0.0 Å for P, 0.7 Å for In and 0.8 Å for Ga", "note": "The lattice lengths are the unstrained crystal's, and the bare levels the strained film's.", "hse06_gap_eV": 1.78, "r2scan_rvv10_gap_without_spin_orbit_coupling_eV": 1.39, "spin_orbit_coupling_included": true, "bare_ionisation_energy_eV": 5.48, "bare_electron_affinity_eV": 3.7}, "fit": "1 cell of InGaP₂(112) on 3 of PtO₂(100), with [1-10] along [01-1], in 42.8 Å² and 134 atoms; the film is strained by −1.8% and −3.5% in the plane and +1.9% along its normal", "values": {"valence_offset_eV": 0.51, "conduction_offset_eV": 0.18, "work_of_separation_J_per_m2": 2.58, "shortest_distance_across_A": 1.63, "interface_dipole_eV": -2.12, "alignment": "staggered (type II), with the lower conduction edge in PtO₂ and the higher valence edge in InGaP₂"}, "standard_errors": {}, "definitions": {"valence_offset_eV": "The film's valence edge less the substrate's.", "conduction_offset_eV": "The film's conduction edge less the substrate's.", "work_of_separation_J_per_m2": "The energy to part the interface into two relaxed slabs, with the film still strained.", "shortest_distance_across_A": "The shortest distance between an atom of the substrate and one of the film.", "interface_dipole_eV": "How far joining raises the film's levels against the substrate's, from where a common vacuum level puts them."}, "search": ["the learned potential PET-MAD, with D3's dispersion, relaxed 32 placings, and has a work of separation of 2.42 J/m² for this one", "PtO₂ ends, before relaxing and in one cell of its face, in O, Pt at 0.6 Å, O at 1.3 Å, O at 2.3 Å", "InGaP₂ ends, before relaxing and in one cell of its face, in InGaP₂, InGaP₂ at 2.1 Å", "InGaP₂'s indices are on its ordered cell's axes, and its (112) is the (110) face of its parent zincblende"], "other_endings": [], "bonding": "shortest distance across 1.63 Å (P–O, the film's atom first); contacts within 1.17 times their covalent radii and 0.7 Å of both atoms' shortest: P–O 2.3 per nm² at 1.63 Å, Ga–O 2.3 per nm² at 1.92 Å, In–O 2.3 per nm² at 2.04 Å, P–Pt 2.3 per nm² at 2.28 Å, Ga–Pt 2.3 per nm² at 2.46 Å", "structure": {"cell_A": [[3.154, 4.525, 0.0], [-6.309, 4.525, 0.0], [0.0, 0.0, 57.6]], "symbols": "O Pt O O Pt O O Pt O O Pt O O Pt O O Pt O O Pt O O Pt O O Pt O O Pt O O Pt O O Pt O O Pt O O Pt O O Pt O O Pt O O Pt O O Pt O O Pt O O Pt O O Pt O O Pt O O Pt O O Pt O O Pt O O Pt O O Pt O O Pt O O Pt O O Pt O P In Ga P P In Ga P P In Ga P P In Ga P P In Ga P P In Ga P P In Ga P P In Ga P P In Ga P P In Ga P P In Ga P", "substrate_atoms": 90, "positions_from_the_learned_potential_A": [[-3.15, 5.97, 6.86], [-1.58, 6.8, 7.71], [-3.16, 7.9, 8.32], [-1.58, 5.62, 9.3], [-3.15, 4.52, 9.94], [-4.73, 3.44, 10.59], [-3.15, 5.71, 11.55], [-1.58, 6.79, 12.2], [-3.15, 7.87, 12.83], [-1.58, 5.61, 13.82], [-3.15, 4.52, 14.45], [-4.73, 3.44, 15.08], [-3.15, 5.7, 16.07], [-1.58, 6.79, 16.7], [-3.15, 7.87, 17.33], [-1.58, 5.61, 18.32], [-3.15, 4.52, 18.95], [-4.73, 3.44, 19.58], [-3.15, 5.7, 20.57], [-1.58, 6.79, 21.2], [-3.15, 7.87, 21.83], [-1.58, 5.61, 22.82], [-3.16, 4.53, 23.45], [-4.73, 3.44, 24.09], [-3.15, 5.69, 25.06], [-1.6, 6.79, 25.7], [-3.15, 7.85, 26.42], [-1.66, 5.61, 27.36], [-3.23, 4.5, 28.05], [-4.79, 3.56, 28.92], [0.0, 1.44, 6.86], [1.57, 2.27, 7.71], [-0.0, 3.37, 8.32], [-4.73, 5.62, 9.3], [-3.15, 9.05, 9.94], [1.58, 3.44, 10.59], [0.0, 1.19, 11.55], [1.58, 2.26, 12.2], [0.0, 3.35, 12.83], [-4.73, 5.61, 13.82], [0.0, 0.0, 14.45], [1.58, 3.44, 15.08], [0.0, 1.18, 16.07], [1.58, 2.26, 16.7], [0.0, 3.35, 17.33], [-4.73, 5.61, 18.32], [0.0, 0.0, 18.95], [1.58, 3.44, 19.58], [0.0, 1.18, 20.57], [1.58, 2.26, 21.2], [0.0, 3.35, 21.83], [-4.73, 5.61, 22.82], [-3.16, 9.05, 23.45], [1.58, 3.45, 24.09], [0.0, 1.18, 25.06], [-4.72, 6.79, 25.7], [0.01, 3.28, 26.36], [-4.72, 5.72, 27.42], [-0.04, 0.2, 28.05], [1.57, 3.73, 28.69], [0.0, 5.97, 6.86], [-1.58, 2.27, 7.71], [-3.16, 3.37, 8.32], [1.58, 5.62, 9.3], [0.0, 4.52, 9.94], [-1.58, 3.44, 10.59], [0.0, 5.71, 11.55], [-1.58, 2.26, 12.2], [-3.15, 3.35, 12.83], [1.58, 5.61, 13.82], [-0.0, 4.52, 14.45], [-1.58, 3.44, 15.08], [0.0, 5.7, 16.07], [-1.58, 2.26, 16.7], [-3.15, 3.35, 17.33], [1.58, 5.61, 18.32], [-0.0, 4.52, 18.95], [-1.58, 3.44, 19.58], [0.0, 5.7, 20.57], [-1.58, 2.26, 21.2], [-3.15, 3.35, 21.83], [1.58, 5.61, 22.82], [-0.0, 4.53, 23.45], [-1.58, 3.45, 24.05], [-0.02, 5.7, 25.05], [-1.58, 2.29, 25.65], [-3.18, 3.3, 26.36], [-1.62, 1.24, 27.32], [-0.01, 4.67, 28.04], [-1.2, 3.31, 29.03], [-3.67, 5.37, 50.74], [-1.32, 5.08, 50.03], [1.73, 2.81, 49.98], [-0.5, 2.8, 50.55], [2.69, 4.27, 48.44], [-4.29, 4.28, 48.5], [-1.16, 1.99, 48.41], [-0.33, 6.45, 48.23], [-0.44, 3.13, 46.43], [2.05, 3.11, 46.3], [-1.16, 5.36, 46.29], [-3.5, 5.26, 46.27], [-0.42, 6.52, 44.38], [-1.1, 1.99, 44.29], [-4.28, 4.23, 44.28], [2.86, 4.16, 44.19], [-3.56, 5.38, 42.34], [-1.08, 5.37, 42.25], [2.05, 3.09, 42.24], [-0.28, 3.01, 42.15], [2.77, 4.23, 40.29], [-4.21, 4.22, 40.21], [-1.08, 1.94, 40.2], [-0.26, 6.39, 40.11], [-0.36, 3.09, 38.25], [2.12, 3.07, 38.16], [-1.06, 5.32, 38.15], [-3.39, 5.24, 38.06], [-0.34, 6.47, 36.21], [-1.01, 1.93, 36.12], [-4.2, 4.17, 36.11], [-3.37, 8.62, 36.02], [-3.49, 5.3, 34.2], [-1.0, 5.34, 34.03], [-4.2, 7.51, 34.14], [-0.22, 2.95, 33.92], [-3.41, 8.63, 32.26], [-4.02, 4.15, 32.02], [-1.09, 1.72, 32.02], [-0.2, 6.32, 31.83], [-0.5, 1.98, 29.64], [1.71, 2.83, 30.52], [-1.03, 6.36, 29.49], [-3.07, 5.47, 30.1]], "relaxed_positions_A": [[-3.15, 5.97, 6.86], [-1.58, 6.8, 7.71], [-3.16, 7.9, 8.32], [-1.58, 5.62, 9.3], [-3.15, 4.52, 9.94], [-4.73, 3.44, 10.59], [-3.15, 5.71, 11.55], [-1.58, 6.79, 12.2], [-3.15, 7.87, 12.83], [-1.58, 5.61, 13.82], [-3.15, 4.52, 14.45], [-4.73, 3.44, 15.08], [-3.15, 5.7, 16.07], [-1.58, 6.79, 16.7], [-3.15, 7.87, 17.33], [-1.58, 5.61, 18.32], [-3.15, 4.52, 18.95], [-4.73, 3.44, 19.58], [-3.15, 5.7, 20.57], [-1.58, 6.79, 21.2], [-3.15, 7.87, 21.83], [-1.58, 5.61, 22.82], [-3.15, 4.53, 23.44], [-4.73, 3.44, 24.07], [-3.15, 5.71, 25.06], [-1.59, 6.8, 25.68], [-3.14, 7.86, 26.4], [-1.67, 5.6, 27.33], [-3.22, 4.47, 28.03], [-4.78, 3.53, 28.87], [0.0, 1.44, 6.86], [1.57, 2.27, 7.71], [-0.0, 3.37, 8.32], [-4.73, 5.62, 9.3], [-3.15, 9.05, 9.94], [1.58, 3.44, 10.59], [0.0, 1.19, 11.55], [1.58, 2.26, 12.2], [0.0, 3.35, 12.83], [-4.73, 5.61, 13.82], [0.0, 0.0, 14.45], [1.58, 3.44, 15.08], [0.0, 1.18, 16.07], [1.58, 2.26, 16.7], [0.0, 3.35, 17.33], [-4.73, 5.61, 18.32], [0.0, 0.0, 18.95], [1.58, 3.44, 19.58], [0.0, 1.18, 20.57], [1.58, 2.26, 21.2], [0.0, 3.35, 21.83], [-4.73, 5.61, 22.82], [-3.15, 9.05, 23.45], [1.58, 3.45, 24.09], [0.02, 1.18, 25.07], [-4.71, 6.79, 25.7], [0.02, 3.29, 26.34], [-4.68, 5.72, 27.41], [-0.03, 0.21, 28.01], [1.58, 3.72, 28.63], [0.0, 5.97, 6.86], [-1.58, 2.27, 7.71], [-3.16, 3.37, 8.32], [1.58, 5.62, 9.3], [0.0, 4.52, 9.94], [-1.58, 3.44, 10.59], [0.0, 5.71, 11.55], [-1.58, 2.26, 12.2], [-3.15, 3.35, 12.83], [1.58, 5.61, 13.82], [0.0, 4.52, 14.45], [-1.58, 3.44, 15.08], [0.0, 5.7, 16.07], [-1.58, 2.26, 16.7], [-3.15, 3.35, 17.33], [1.58, 5.61, 18.32], [0.0, 4.52, 18.95], [-1.58, 3.44, 19.58], [0.0, 5.7, 20.57], [-1.58, 2.26, 21.2], [-3.15, 3.35, 21.83], [1.58, 5.61, 22.82], [0.0, 4.53, 23.44], [-1.57, 3.45, 24.03], [-0.01, 5.71, 25.05], [-1.57, 2.29, 25.63], [-3.16, 3.32, 26.3], [-1.62, 1.24, 27.29], [-0.01, 4.68, 28.0], [-1.26, 3.33, 28.95], [-3.74, 5.39, 50.72], [-1.39, 5.09, 50.01], [1.66, 2.83, 49.96], [-0.56, 2.82, 50.53], [2.62, 4.29, 48.42], [-4.35, 4.3, 48.48], [-1.22, 2.0, 48.39], [-0.39, 6.47, 48.21], [-0.5, 3.14, 46.41], [1.98, 3.13, 46.28], [-1.23, 5.37, 46.27], [-3.56, 5.28, 46.25], [-0.49, 6.54, 44.36], [-1.16, 2.0, 44.27], [-4.34, 4.25, 44.26], [2.79, 4.17, 44.17], [-3.62, 5.39, 42.32], [-1.14, 5.38, 42.23], [1.99, 3.1, 42.22], [-0.34, 3.03, 42.13], [2.71, 4.25, 40.27], [-4.27, 4.24, 40.19], [-1.15, 1.96, 40.18], [-0.32, 6.41, 40.09], [-0.43, 3.1, 38.23], [2.05, 3.09, 38.14], [-1.13, 5.34, 38.13], [-3.45, 5.26, 38.04], [-0.41, 6.48, 36.19], [-1.08, 1.94, 36.1], [-4.26, 4.19, 36.09], [-3.43, 8.64, 36.0], [-3.56, 5.33, 34.16], [-1.08, 5.34, 34.03], [-4.26, 7.55, 34.11], [-0.28, 2.97, 33.89], [-3.49, 8.66, 32.2], [-4.1, 4.17, 32.0], [-1.17, 1.75, 32.0], [-0.28, 6.32, 31.85], [-0.59, 2.0, 29.62], [1.68, 2.8, 30.44], [-1.03, 6.34, 29.5], [-3.08, 5.45, 30.08]], "largest_force_eV_per_A": 0.035}, "notes_on_the_results": {"warnings": ["Alone, the slab of PtO₂ has states deep in its gap, as a face that isn't fully reconstructed does. Its bare levels, the dipole and the work may therefore be far from a real surface's, and so may the line-up where the crystals hardly bond.", "The joined cell has next to no gap in r²SCAN, so the offsets depend on how the states there are filled."]}, "run_times": ["structure search with the learned potential PET-MAD and D3 (134 atoms): 372 s on 16 vCPUs (AMD EPYC).", "r²SCAN+rVV10 potentials and edges of a bulk crystal in our DFT code, 2 runs (4 to 6 atoms): 5 s each on 16 vCPUs (AMD EPYC).", "HSE06 band edges of a bulk crystal in our DFT code, 2 runs (4 to 6 atoms): 6 to 8 s each on 16 vCPUs (AMD EPYC).", "r²SCAN+rVV10 relaxation of a slab in our DFT code, 3 runs (44 to 134 atoms): 48 to 262 s each on 16 vCPUs (AMD EPYC, Intel Xeon).", "r²SCAN+rVV10 single point of a slab in our DFT code, 3 runs (44 to 134 atoms): 19 to 232 s each on 16 vCPUs (AMD EPYC)."]}